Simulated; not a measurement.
{"series": "Adsorption of the fluoromethanes on Si(100)-(2×1), with one NH₂ and one H on each dimer, and every NH₂ on the same side of the row", "what_changes": "the number of F", "about": "These values are gathered from the members' own records, and the series may have further members that aren't given here. A pair of members is compared in the methods that have both. The methods disagree on it if two put it in opposite orders, each by more than any stated margin, and it's otherwise too close to tell if one is within that margin. Signs are counted likewise. A percentage is null where the mean size is within the margin. Agreement between methods doesn't show that they're right.", "quantities": [{"quantity": "adsorption energy, in eV", "methods_and_checks": ["Plane-wave PAW DFT, with one adsorbate in a periodic slab's cell. A learned potential proposed the poses, r²SCAN+rVV10 relaxed the best, and the other functionals took its lowest structure, which they relaxed again on metals and left as it was elsewhere, so another form may be lower in them. Each value is for the lowest structure found in which the adsorbate stays whole, counted from the clean slab and the free adsorbate, and is negative for binding. A member that reacted in every start, or in effect in its lowest structure, is missing. Reactions weren't searched for and no barrier was calculated, so a member with no remark on a lower product may be only metastable too. Members can also differ in their cell, as each one's coverage shows, and unlike surfaces in their slab's thickness and in how fully they're ended."], "members": [{"member": "CH4", "note": "0.8 per nm²; no bond to the surface; its class is unchecked against measurements", "r²SCAN+rVV10": -0.13, "rev-vdW-DF2": -0.12, "RPBE-D3": -0.15, "HSE06-D3": -0.15, "ωB97M-V": -0.14}, {"member": "CHF3", "note": "0.8 per nm²; no bond to the surface; its class is unchecked against measurements", "r²SCAN+rVV10": -0.28, "rev-vdW-DF2": -0.24, "RPBE-D3": -0.24, "HSE06-D3": -0.25, "ωB97M-V": -0.28}, {"member": "CF4", "note": "0.8 per nm²; no bond to the surface; its class is unchecked against measurements", "r²SCAN+rVV10": -0.18, "rev-vdW-DF2": -0.13, "RPBE-D3": -0.1, "HSE06-D3": -0.13, "ωB97M-V": -0.17}], "agreement": {"margin": 0.05, "all methods": {"on_each_member's_sign": {"agree": 3, "disagree": 0}, "on_each_pair's_order": {"agree": 2, "disagree": 0, "too_close_to_tell": 1}}, "rev-vdW-DF2 against r²SCAN+rVV10": {"on_each_member's_sign": {"agree": 3, "disagree": 0}, "on_each_pair's_order": {"agree": 2, "disagree": 0, "too_close_to_tell": 1}, "mean_difference": 0.0333, "mean_absolute_difference_as_percent_of_the_mean_size": 16.9, "mean_absolute_difference_in_changes_between_members_as_percent_of_their_mean_size": 26.7}, "RPBE-D3 against r²SCAN+rVV10": {"on_each_member's_sign": {"agree": 3, "disagree": 0}, "on_each_pair's_order": {"agree": 2, "disagree": 0, "too_close_to_tell": 1}, "mean_difference": 0.0333, "mean_absolute_difference_as_percent_of_the_mean_size": 23.7, "mean_absolute_difference_in_changes_between_members_as_percent_of_their_mean_size": 66.7}, "HSE06-D3 against r²SCAN+rVV10": {"on_each_member's_sign": {"agree": 3, "disagree": 0}, "on_each_pair's_order": {"agree": 2, "disagree": 0, "too_close_to_tell": 1}, "mean_difference": 0.02, "mean_absolute_difference_as_percent_of_the_mean_size": 16.9, "mean_absolute_difference_in_changes_between_members_as_percent_of_their_mean_size": 46.7}, "ωB97M-V against r²SCAN+rVV10": {"on_each_member's_sign": {"agree": 3, "disagree": 0}, "on_each_pair's_order": {"agree": 2, "disagree": 0, "too_close_to_tell": 1}, "mean_difference": 0.0, "mean_absolute_difference_as_percent_of_the_mean_size": 3.4, "mean_absolute_difference_in_changes_between_members_as_percent_of_their_mean_size": 13.3}}}]}